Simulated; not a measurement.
{"series": "The Σ27 (115)[1-10] symmetric tilt boundary in diamond crystals", "what_changes": "the crystal", "about": "These values are gathered from the members' own records, and the series may have further members that aren't given here. A pair of members is compared in the methods that have both. The methods disagree on it if two put it in opposite orders, each by more than any stated margin, and it's otherwise too close to tell if one is within that margin. Signs are counted likewise. A percentage is null where the mean size is within the margin. Agreement between methods doesn't show that they're right.", "quantities": [{"quantity": "the boundary's energy, in J/m²", "methods_and_checks": ["DFT at 0 K in the DFT code, on the lowest form that a search with potentials found, but for any that was set aside. r²SCAN relaxed it, and HSE06 and PBEsol are single points, scaled to their own bulk volumes. The parted faces keep the boundary's repeat, with no larger reconstruction, and may keep part of the boundary. A larger repeat or a further search may find a weaker cut. Our energies of semiconductors' boundaries have no lab check, as we found no usable measurement in Si or Ge."], "members": [{"member": "C", "note": "Few or none of the search's random starts led straight to this form, so a lower one may well exist.", "r²SCAN": 2.721, "HSE06": 2.741, "PBEsol": 2.597}, {"member": "Ge", "r²SCAN": 0.435, "HSE06": 0.411, "PBEsol": 0.363}], "agreement": {"margin": 0.02, "all methods": {"on_each_member's_sign": {"agree": 2, "disagree": 0}, "on_each_pair's_order": {"agree": 1, "disagree": 0}}, "HSE06 against r²SCAN": {"on_each_member's_sign": {"agree": 2, "disagree": 0}, "on_each_pair's_order": {"agree": 1, "disagree": 0}, "mean_difference": -0.002, "mean_absolute_difference_as_percent_of_the_mean_size": 1.4, "mean_absolute_difference_in_changes_between_members_as_percent_of_their_mean_size": 1.9}, "PBEsol against r²SCAN": {"on_each_member's_sign": {"agree": 2, "disagree": 0}, "on_each_pair's_order": {"agree": 1, "disagree": 0}, "mean_difference": -0.098, "mean_absolute_difference_as_percent_of_the_mean_size": 6.2, "mean_absolute_difference_in_changes_between_members_as_percent_of_their_mean_size": 2.3}}}, {"quantity": "the work of separation, in J/m²", "methods_and_checks": ["DFT at 0 K in the DFT code, on the lowest form that a search with potentials found, but for any that was set aside. r²SCAN relaxed it, and HSE06 and PBEsol are single points, scaled to their own bulk volumes. The parted faces keep the boundary's repeat, with no larger reconstruction, and may keep part of the boundary. A larger repeat or a further search may find a weaker cut. Our energies of semiconductors' boundaries have no lab check, as we found no usable measurement in Si or Ge."], "members": [{"member": "C", "note": "Few or none of the search's random starts led straight to this form, so a lower one may well exist.", "r²SCAN": 7.95, "HSE06": 8.36, "PBEsol": 8.14}, {"member": "Ge", "r²SCAN": 1.81, "HSE06": 1.77, "PBEsol": 1.66}], "agreement": {"margin": 0.04, "all methods": {"on_each_member's_sign": {"agree": 2, "disagree": 0}, "on_each_pair's_order": {"agree": 1, "disagree": 0}}, "HSE06 against r²SCAN": {"on_each_member's_sign": {"agree": 2, "disagree": 0}, "on_each_pair's_order": {"agree": 1, "disagree": 0}, "mean_difference": 0.185, "mean_absolute_difference_as_percent_of_the_mean_size": 4.6, "mean_absolute_difference_in_changes_between_members_as_percent_of_their_mean_size": 7.3}, "PBEsol against r²SCAN": {"on_each_member's_sign": {"agree": 2, "disagree": 0}, "on_each_pair's_order": {"agree": 1, "disagree": 0}, "mean_difference": 0.02, "mean_absolute_difference_as_percent_of_the_mean_size": 3.5, "mean_absolute_difference_in_changes_between_members_as_percent_of_their_mean_size": 5.5}}}, {"quantity": "the excess volume, in Å³/Å²", "methods_and_checks": ["DFT at 0 K in the DFT code, on the lowest form that a search with potentials found, but for any that was set aside. r²SCAN relaxed it, and HSE06 and PBEsol are single points, scaled to their own bulk volumes. The parted faces keep the boundary's repeat, with no larger reconstruction, and may keep part of the boundary. A larger repeat or a further search may find a weaker cut. Our energies of semiconductors' boundaries have no lab check, as we found no usable measurement in Si or Ge."], "members": [{"member": "C", "note": "Few or none of the search's random starts led straight to this form, so a lower one may well exist.", "r²SCAN": 0.42}, {"member": "Ge", "r²SCAN": 0.56}]}]}